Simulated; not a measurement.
{"property": "nucleation of a metal on a surface: a small cluster, flat against heaped", "metal": "Pt", "atoms": 4, "substrate": "W(110)", "series": ["Pt clusters on W(110), by the number of atoms", "Clusters of 4 atoms on W(110), by the metal", "Clusters of 4 Pt atoms, by the substrate"], "slab": "The slab was cut from the bulk crystal, and its lowest 48 atoms are held. Its cell has 96 atoms.", "method": "Plane-wave PAW DFT, with a dipole correction, a 3×3 k-mesh and 0.15 eV of Gaussian smearing, from which the energies are extrapolated to none. r²SCAN+rVV10 (cutoff 570 eV) chose the structures. RPBE (420 eV) and PBEsol (420 eV) relaxed those again wherever they give a value, with no wider search. Each of these has its own lattice constant. In the DFT code each final energy had a search for lower electronic states with collinear spins, which doesn't try every magnetic order. There is no spin–orbit, zero-point or thermal term, and no vibrations were calculated. The free atom is in each method's lowest state, which needn't be the real atom's.", "search": "The learned potentials PET-MAD-S v1.6.0 and PET-OMat-S v1.0.0 (with D3) relaxed 200 random, grown and altered starts, and any that split or came within 4.3 Å of its periodic image was dropped. r²SCAN+rVV10 at 450 eV on a 2×2 k-mesh shifted off Γ began to relax 9 of their low structures, and went on with 2, of which 2 had the full settings. A potential also chose some of the relaxations' steps, but every structure here ends on DFT's own forces (at most 0.06 eV/Å, or 0.08 in the other relaxed methods).", "definitions": "A cluster is heaped if an atom sits on top of others, or stands over 1.2 Å above one and clearly further from the slab, so an upright one counts. Any other is called flat, and can be tilted, puckered or even three-dimensional. Either may be a saddle. One under which a bond of the slab has parted counts apart, as reacted. Reactions, alloying and defects weren't searched for. But for their difference, the energies are of the lower of flat and heaped, and a positive binding is a gain.", "known_errors": "This method missed our own marks against measurements. In r²SCAN+rVV10, dimers' binding on metals had a median error of 47% (0.09 eV; always guessing the measured median gives 34%), too strong in 6 of 14, with the right sign in 10 of 11 changes over 0.1 eV. Lone atoms' binding, nearly all on metals, had a median error of 26% (0.53 eV; always guessing the measured median gives 15%), too strong in 21 of 26, with the right sign in 48 of 62 changes over 0.1 eV. Whether the flat cluster of six is the lower gave the observed wetting in 50 of 59 pairs, and wrongly said 'wets' in 9 and 'does not wet' in 0, while guessing that metals alone are wetted gets 50. No nitride, silica or passivated face was among these. A search of twice the effort from another seed, on 25 random pairs of this sort, ended over 0.1 eV lower for 8 of 129 structures and as much higher for 1 (by at most 1.2 eV, or 11% of that one's binding against free atoms). It found 6 forms that the first hadn't, and missed 3. With a denser mesh (and a metal one layer thicker) or a wider sheet, the binding per atom of 12 clusters of four against free atoms moved by at most 0.09 eV (2%). Heaped less flat moved by at most 0.11 eV (10% of its mean size), but for one case whose new search missed the lowest heap, by 2.0 eV.", "doubts": ["Some of these results are doubtful; see the notes after them."], "energies_eV": {"heaped less flat, for the whole cluster (positive if flat is lower)": {"r²SCAN+rVV10": 2.29, "RPBE": 1.97, "PBEsol": 2.22}, "binding per atom, against lone adatoms": {"r²SCAN+rVV10": 0.14, "RPBE": 0.05, "PBEsol": 0.17}, "binding of the last atom, against a lone adatom": {"r²SCAN+rVV10": 0.26, "RPBE": 0.12, "PBEsol": 0.3}, "energy per atom over the bulk metal": {"r²SCAN+rVV10": -0.92, "RPBE": -1.1, "PBEsol": -0.85}, "binding per atom, against free atoms": {"r²SCAN+rVV10": 7.02, "RPBE": 5.93, "PBEsol": 7.26}, "binding against two clusters, of 2 and 2 atoms": {"r²SCAN+rVV10": 0.44, "RPBE": 0.25, "PBEsol": 0.48}}, "agreement_on_the_sign": {"heaped less flat, for the whole cluster (positive if flat is lower)": "all 3 methods agree", "binding per atom, against lone adatoms": "all 3 methods agree"}, "structures_in_r²SCAN+rVV10": {"surface_cell_ang": [[10.95, -7.74], [7.3, 10.33]], "flat": {"shape": "a line", "raised_atoms": 0, "distances_between_neighbours_ang": [2.7, 2.74, 2.75], "each_atom's_nearest_in_the_slab_ang": ["W 2.52, W 2.53, W 2.83", "W 2.56, W 2.57, W 2.87, W 2.92", "W 2.56, W 2.57, W 2.88, W 2.91", "W 2.52, W 2.53, W 2.84, W 2.89"], "heights_over_the_clean_slab's_highest_atom_but_H_ang": [1.9, 1.95, 1.95, 1.9], "largest_move_of_a_slab_atom_but_H_ang": 0.18, "bader_charge_e": -2.96, "atoms'_Hirshfeld_moments_muB": [0.0, 0.0, 0.0, 0.0], "moment_of_the_cell_muB": 0.0, "work_function_eV": 4.7, "binding_within_the_cluster_lifted_off_and_frozen_eV": 6.64, "binding_of_that_frozen_cluster_to_the_slab_eV": 21.46, "distance_to_its_periodic_image_ang": 8.3, "atoms_from_its_middle_ang": ["Pt -1.31 3.88 -0.03", "Pt -0.44 1.28 0.03", "Pt 0.44 -1.28 0.03", "Pt 1.31 -3.88 -0.03"], "nearest_slab_atoms_ang": ["W 0.40 -5.29 -1.91", "W -0.41 5.29 -1.90", "W -2.34 2.45 -1.85", "W 2.33 -2.44 -1.85", "W -1.43 -0.15 -1.85", "W 1.42 0.15 -1.85", "W 0.51 2.73 -1.87", "W -0.52 -2.72 -1.87", "W 3.16 -5.12 -1.87", "W -3.17 5.13 -1.87"]}, "heaped": {"shape": "three-dimensional", "raised_atoms": 1, "distances_between_neighbours_ang": [2.56, 2.6, 2.6, 2.97, 2.97, 3.22], "each_atom's_nearest_in_the_slab_ang": ["W 2.52, W 2.52, W 2.82", "W 3.84", "W 2.55, W 2.55, W 2.67", "W 2.55, W 2.55, W 2.67"], "heights_over_the_clean_slab's_highest_atom_but_H_ang": [1.93, 3.85, 1.97, 1.97], "largest_move_of_a_slab_atom_but_H_ang": 0.11, "bader_charge_e": -2.34, "atoms'_Hirshfeld_moments_muB": [0.0, 0.0, 0.0, 0.0], "moment_of_the_cell_muB": 0.0, "work_function_eV": 4.89, "binding_within_the_cluster_lifted_off_and_frozen_eV": 9.69, "binding_of_that_frozen_cluster_to_the_slab_eV": 16.12, "distance_to_its_periodic_image_ang": 9.4, "atoms_from_its_middle_ang": ["Pt -1.37 0.97 -0.50", "Pt 0.02 -0.01 1.42", "Pt 1.60 0.84 -0.46", "Pt -0.25 -1.79 -0.46"], "nearest_slab_atoms_ang": ["W -0.50 2.41 -2.38", "W -2.44 -0.33 -2.38", "W -1.50 -2.92 -2.38", "W 2.25 2.39 -2.38", "W 0.34 -0.24 -2.40", "W 1.27 -2.87 -2.37", "W 3.13 -0.24 -2.37", "W -3.24 2.29 -2.37"]}}, "lone_adatom": {"binding_against_the_free_atom_eV": {"r²SCAN+rVV10": 6.88, "RPBE": 5.88, "PBEsol": 7.09}, "in_r²SCAN+rVV10": {"each_atom's_nearest_in_the_slab_ang": ["W 2.52, W 2.52, W 2.89"], "heights_over_the_clean_slab's_highest_atom_but_H_ang": [1.91], "largest_move_of_a_slab_atom_but_H_ang": 0.09, "bader_charge_e": -0.8, "atoms'_Hirshfeld_moments_muB": [0.0], "moment_of_the_cell_muB": 0.0, "work_function_eV": 4.83}}, "free_atom's_unpaired_electrons": {"r²SCAN+rVV10": 2.0, "RPBE": 2.0, "PBEsol": 2.0}, "bulk_metal_cohesive_energy_eV": {"r²SCAN+rVV10": 6.11, "RPBE": 4.83, "PBEsol": 6.41}, "clean_slab_in_r²SCAN+rVV10": {"work_function_eV": 4.98}, "other_runs": "Those of the lone adatom, the clean slab and the other references are in this pair's record of two atoms, and each smaller cluster's in its own.", "notes_on_the_results": {"doubts": ["The program questioned the state or energy of the free atom in PBEsol (fractionally_occupied_shell)."]}, "run_times": ["search for a cluster's structures on the learned potential PET-MAD-S v1.6.0 (100 atoms): 414 s on 8 vCPUs (AMD EPYC).", "search for a cluster's structures on the learned potential PET-OMat-S v1.0.0 (100 atoms): 227 s on 8 vCPUs (Intel Xeon).", "r²SCAN+rVV10 points of a first look at a cluster (first steps chosen on PET-MAD-S v1.6.0, corrected to them), in the DFT code, 5 runs (100 atoms): 176 to 314 s each on 8 vCPUs (AMD EPYC).", "r²SCAN+rVV10 points of a first look at a cluster (first steps chosen on PET-OMat-S v1.0.0, corrected to them), in the DFT code, 4 runs (100 atoms): 155 to 232 s each on 8 vCPUs (AMD EPYC, Intel Xeon).", "r²SCAN+rVV10 points that relax a cluster (first steps chosen on PET-MAD-S v1.6.0, corrected to them), in the DFT code (100 atoms): 106 s on 8 vCPUs (AMD EPYC).", "r²SCAN+rVV10 points that relax a cluster, with the search for lower states (first steps chosen on PET-MAD-S v1.6.0, corrected to them), in the DFT code, 2 runs (100 atoms): 658 to 687 s each on 32 vCPUs (AMD EPYC).", "RPBE points that relax a cluster, with the search for lower states (first steps chosen on PET-MAD-S v1.6.0, corrected to them), in the DFT code, 2 runs (100 atoms): 187 to 328 s each on 32 vCPUs (AMD EPYC, Intel Xeon).", "PBEsol points that relax a cluster, with the search for lower states (first steps chosen on PET-MAD-S v1.6.0, corrected to them), in the DFT code, 2 runs (100 atoms): 176 to 182 s each on 32 vCPUs (AMD EPYC).", "r²SCAN+rVV10 single points of a cluster lifted off its slab, with the search for lower states, in the DFT code, 2 runs (4 atoms): 141 to 3,804 s each on 8 vCPUs (AMD EPYC, Intel Xeon)."]}